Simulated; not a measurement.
{"reaction": "Ir(CH2CHCH2)(CO)3 + Si2H6 → IrH(CO)3 + CH2CHCH2SiH2SiH3", "what": "Exchange of ligands in the gas: CH2CHCH2 on Ir changes places with H on the Si of Si2H6.", "abbreviations": {"CH2CHCH2": "allyl"}, "about": "One reaction of two uncharged molecules in the gas. The first is a precursor for atomic layer or chemical vapour deposition, a fragment of one or the product of its earlier exchanges, and the other a co-reactant, etchant, by-product or radical that it may meet. Such reactions run where doses overlap, and are only analogues of those on a surface. The reaction was listed by rule, so the same pair may react faster in another way, and its molecules may never have been made. Each is taken as a monomer, though some, such as BH3 and many of Al's, dimerise. Formulas show which atoms are joined, and no multiple bonds.", "method": {"program": "PySCF 2.15.1, in Gaussian basis sets with density fitting. Elements beyond Kr have scalar-relativistic core potentials, and lighter ones no relativity.", "search": "The learned potential OrbMol-v2 searched each molecule's shapes, conformers and spins. It sought the path from random guesses with the bonds half made, and by drawing the free molecules together, and followed each saddle down on both sides. Isomers of one complex are taken to interconvert freely.", "structures": "The lowest few forms of each molecule and the lowest path's saddles were relaxed in ωB97X-D3(BJ), in def2-TZVP with def2-SVP on C and H. So were that path's intermediates, and the reactants' complex and the deepest one where the potential binds them by over 34 kJ/mol, in one whole spin. That functional also gave the harmonic vibrations (by finite differences), the dipoles, the Mayer bond orders and the Hirshfeld charges, whose free atoms are spherical, spin-restricted Hartree–Fock ones.", "energies": "Single points on those structures in def2-TZVPD, with no counterpoise correction. ωB97M-V is the main method, and each molecule has the spin that is lowest in it. Open shells are unrestricted, and so is a singlet saddle, pair's complex or molecule with a partly filled d shell, where ωB97X-D3(BJ) finds that lower. Those states were tested for stability only in that functional, from which the others start. The d⁰ molecules of Cr, Ru and Os were tested too, unless a doubt says otherwise, but are taken as open shells only where all four functionals prefer that by 8 kJ/mol or more, since exact exchange favours it. Other singlet molecules are restricted and untested. r²SCAN has no exact exchange, and usually puts barriers too low. Spin–orbit coupling is left out, but for the levels of free O, OH and halogen atoms, which are from separate first-order PBE0 runs in our DFT code.", "CCSD(T)": "On restricted Hartree–Fock orbitals with a frozen core, in def2-TZVPP, plus MP2's change on going to def2-QZVPP. It isn't extrapolated to a complete basis. Transition metals' outer s and p shells, and the d shells of Ga to Br and In to I, are correlated in these valence bases with no counterpoise correction, which overbinds their saddles and complexes (by up to 26 kJ/mol, or 39%, in a few tests in MP2).", "thermal_terms": "Ideal gases at 1 bar, of rigid rotors with unscaled harmonic vibrations, each in one conformer. The entropy of modes under about 100 cm⁻¹ is damped by Grimme's formula. All the methods share these terms.", "rates": "Transition-state theory from the free reactants over each saddle, with Eckart's tunnelling. That is in series with their meeting, as hard spheres 5 Å across, and with the products' parting, by detailed balance with such a meeting (or for a single product, with its falling apart at kT/h). They're forward rates, in the limit of high pressure, with any complex in a steady state. An error of 10 kJ/mol changes one eightfold at 300 °C. The shared entropies' error can be tenfold too, and isn't in the spread."}, "known_errors": ["Against measurements on small molecules, ωB97M-V missed three of our five marks. Its reaction enthalpies are off by 7 kJ/mol on average (8%) in 27 cases with no transition metal, which passed, and by 20 (24%) in 14 with one, which missed. Its 16 rates of abstraction are off threefold on average, which passed. Its 12 other rates are off twentyfold, and their changes between like cases by 106%, which missed. The worst are its only two of transition metals: Ti(NMe2)4 with NH3 is ten million times too slow, for no known reason, and Fe(CO)4 with H2, which changes spin, 20,000 times too fast. Its 20 activation energies are off by 7 kJ/mol (42%), which missed. In that order CCSD(T), which lacks that Ti case, is off by 6%, 16%, elevenfold, eightfold and 21%. Four more cases have no calculated rate. Nearly all the rates are of silanes and germanes, and none is of Mo, W, Ru, Rh or Ir, nor of an exchange between centres, a silylation, an addition to an oxo or a transfer of O.", "In 47 random cases with a rate, most of them small, a separate search from other random starts gave one over ten times higher in 1 (2%), by 300,000 times, and over ten times lower in 2.", "DFT refines only the potential's lowest saddle for a stage, unless that fails. "], "molecules": {"Ir(CH2CHCH2)(CO)3": {"spin": "singlet", "reacting_bonds": ["Ir–C 2.13 Å, order 0.48; summed over that group's 3 donor atoms, 1.79"], "charges_e": ["Ir +0.07"], "dipole_D": 1.85, "symmetry_number": 1}, "Si2H6": {"spin": "singlet", "reacting_bonds": ["Si–H 1.49 Å, order 0.95"], "charges_e": ["Si +0.20"], "dipole_D": 0.0, "symmetry_number": 6}, "IrH(CO)3": {"spin": "singlet", "reacting_bonds": ["Ir–H 1.65 Å, order 0.78"], "charges_e": ["Ir -0.10"], "dipole_D": 0.53, "symmetry_number": 2}, "CH2CHCH2SiH2SiH3": {"spin": "singlet", "reacting_bonds": ["Si–C 1.89 Å, order 1.04"], "charges_e": ["Si +0.23"], "dipole_D": 0.81, "symmetry_number": 1}}, "reaction_enthalpy_at_298_K_kJ_mol": {"ωB97M-V": 12.8, "PW6B95-D3(BJ)": 9.6, "PBE0-D3(BJ)": 16.3, "r²SCAN-D4": 20.1, "CCSD(T)": 25.1, "range": "15.5 kJ/mol, 92% of their mean size", "signs": "agree"}, "of_which_zero_point_kJ_mol": -2.2, "reaction_entropy_at_298_K_J_mol_K": 43.2, "ωB97M-V_reaction_free_energy_at_1_bar_kJ_mol": {"100 °C": -3.1, "200 °C": -7.2, "300 °C": -11.2, "400 °C": -15.2}, "paths": [{"whole_spin": "singlet", "tries": 216, "path": "The lowest that one search found. A lower one may exist.", "another_search": "Those tries were in two searches, of which the other gave a path that DFT didn't confirm whole.", "stages": [{"no_saddle_in_DFT": "The potential has one between the reactants' complex and an intermediate. DFT converged no saddle from it.", "electronic_energy_of_the_potentials_saddle_over_the_free_reactants_kJ_mol": {"ωB97M-V": 31.2, "PW6B95-D3(BJ)": 20.9, "PBE0-D3(BJ)": 30.4, "r²SCAN-D4": 32.1, "range": "11.2 kJ/mol, 39% of their mean size", "signs": "agree"}}, {"imaginary_mode_cm-1": "301i", "enthalpy_over_the_free_reactants_at_298_K_kJ_mol": {"ωB97M-V": 88.1, "PW6B95-D3(BJ)": 89.3, "PBE0-D3(BJ)": 86.3, "r²SCAN-D4": 92.7, "range": "6.4 kJ/mol, 7% of their mean size", "signs": "agree"}, "of_which_zero_point_kJ_mol": 3.7, "entropy_at_298_K_J_mol_K": -161.4, "parting": ["Ir–C 2.41 Å, order 0.25; summed over that group's 3 donor atoms, 0.29", "Si–H 2.84 Å, order 0.02"], "forming": ["Ir–H 1.62 Å, order 0.78", "Si–C 2.12 Å, order 0.75"], "other_bonds_between_the_two": ["Ir–Si 2.58 Å, order 0.33"], "charge_on_the_first_reactants_atoms_e": 0.13, "structure_Å": "Ir 0.00 0.00 0.00; C 2.39 -1.30 2.64; H 3.23 -1.47 3.32; H 1.89 -0.32 2.69; C 2.00 -2.23 1.77; H 2.55 -3.18 1.71; C 0.85 -2.10 0.81; H -0.06 -1.88 1.40; H 0.61 -3.05 0.32; C -1.00 0.65 1.57; O -1.55 1.19 2.41; C -1.42 -0.99 -0.95; O -2.20 -1.58 -1.53; C 0.26 1.25 -1.39; O 0.37 2.04 -2.21; Si 3.57 0.14 -0.89; H 4.82 -0.36 -1.54; H 3.14 1.38 -1.59; H 3.90 0.50 0.52; Si 1.91 -1.47 -0.92; H 1.32 -1.71 -2.27; H 2.70 -2.73 -0.73; H 1.24 0.76 0.71"}], "lowest_complexes_found": [{"what": "the products' complex", "enthalpy_over_the_free_reactants_at_298_K_kJ_mol": {"ωB97M-V": -74.8, "PW6B95-D3(BJ)": -63.3, "PBE0-D3(BJ)": -74.5, "r²SCAN-D4": -67.6, "range": "11.5 kJ/mol, 16% of their mean size", "signs": "agree"}, "entropy_at_298_K_J_mol_K": -169.6, "parting": ["Ir–C 2.16 Å, order 0.64; summed over that group's 3 donor atoms, 1.27", "Si–H 4.57 Å, order 0.00"], "forming": ["Ir–H 1.62 Å, order 0.80", "Si–C 1.88 Å, order 1.06"], "charge_on_the_first_reactants_atoms_e": 0.03}, {"what": "an intermediate that of the reacting bonds has only the old Ir–C and the new Ir–H", "enthalpy_over_the_free_reactants_at_298_K_kJ_mol": {"ωB97M-V": -52.1, "PW6B95-D3(BJ)": -36.8, "PBE0-D3(BJ)": -44.6, "r²SCAN-D4": -36.1, "range": "16.0 kJ/mol, 38% of their mean size", "signs": "agree"}, "entropy_at_298_K_J_mol_K": -152.8, "parting": ["Ir–C 2.17 Å, order 0.74; summed over that group's 3 donor atoms, 0.80", "Si–H 2.68 Å, order 0.08"], "forming": ["Ir–H 1.62 Å, order 0.77", "Si–C 3.06 Å, order 0.10"], "other_bonds_between_the_two": ["Ir–Si 2.41 Å, order 0.70"], "charge_on_the_first_reactants_atoms_e": 0.16}]}], "rates": {"°C": [100, 200, 300, 400], "log10_rate_constant_cm3_per_molecule_and_s": {"ωB97M-V": [-27.3, -24.6, -22.8, -21.6], "PW6B95-D3(BJ)": [-27.4, -24.7, -22.9, -21.7], "PBE0-D3(BJ)": [-27.0, -24.4, -22.7, -21.4], "r²SCAN-D4": [-27.9, -25.1, -23.3, -21.9], "range": [0.9, 0.7, 0.6, 0.5]}, "ωB97M-V_log10_chance_per_collision": [-17.8, -15.1, -13.4, -12.2], "ωB97M-V_limited_at_300_°C_by": "a saddle", "ωB97M-V_tunnelling_factor_at_the_highest_saddle": [1.1, 1.0, 1.0, 1.0]}, "doubts": ["Some of these results are doubtful; see the notes after them."], "notes_on_the_results": {"doubts": ["On the potential the singlet saddle's descent towards the reactants stops in a strained form, about 35 kJ/mol over them. The way between the two wasn't sought, so the barrier may be higher.", "A stage of the singlet path has no saddle in DFT, and its rate takes that stage to be no bottleneck."]}, "run_times": ["search over shapes, conformers and spins, with the learned potential OrbMol-v2, 4 runs (8 to 15 atoms): 16 to 67 s each on 4 vCPUs (AMD EPYC, Intel Xeon).", "ωB97X-D3(BJ) relaxations and vibrations, and single points in four functionals, in PySCF, 2 runs (15 atoms): 366 to 1,408 s each on 8 vCPUs (AMD EPYC).", "ωB97X-D3(BJ) relaxations and vibrations, and single points in four functionals, in PySCF (8 atoms): 60 s on 4 vCPUs (AMD EPYC).", "ωB97X-D3(BJ) relaxations and vibrations, and single points in four functionals, in PySCF (8 atoms): 1,010 s on 16 vCPUs (AMD EPYC).", "search for a reaction's path, with the learned potential OrbMol-v2, 2 runs (23 atoms): 1,413 to 1,586 s each on 16 vCPUs (AMD EPYC).", "ωB97X-D3(BJ) saddle search and vibrations, and single points in four functionals, in PySCF, 3 runs (23 atoms): 2,673 to 10,974 s each on 16 vCPUs (AMD EPYC, Intel Xeon).", "ωB97X-D3(BJ) relaxation of a complex, its vibrations, and single points in four functionals, in PySCF, 3 runs (23 atoms): 3,157 to 3,734 s each on 16 vCPUs (AMD EPYC, Intel Xeon).", "CCSD(T) in a triple-zeta basis, and MP2 in that and a quadruple-zeta one, in PySCF (15 atoms): 4,898 s on 32 vCPUs (AMD EPYC).", "CCSD(T) in a triple-zeta basis, and MP2 in that and a quadruple-zeta one, in PySCF (8 atoms): 59 s on 4 vCPUs (AMD EPYC).", "CCSD(T) in a triple-zeta basis, and MP2 in that and a quadruple-zeta one, in PySCF, 2 runs (8 to 15 atoms): 552 to 777 s each on 16 vCPUs (Intel Xeon)."]}